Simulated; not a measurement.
{"series": "N₂ molecules in amorphous In–Ga–Zn oxide (In:Ga:Zn = 3:2:1)", "what_changes": "the site", "about": "These values are gathered from the members' own records, and the series may have further members that aren't given here. A pair of members is compared in the methods that have both. The methods disagree on it if two put it in opposite orders, each by more than any stated margin, and it's otherwise too close to tell if one is within that margin. Signs are counted likewise. A percentage is null where the mean size is within the margin. Agreement between methods doesn't show that they're right.", "quantities": [{"quantity": "the barrier of the lowest hop found at charge 0 (N₂ moves to another place), in eV", "methods_and_checks": ["Plane-wave PAW DFT in our DFT code, in periodic amorphous cells of about 72 metal atoms that a learned potential quenched and r²SCAN relaxed. r²SCAN found the structures, and the hybrids are single points there. DD-PBE0 has 1/ε∞ of exact exchange, and HISS is a double range-separated hybrid. Each site is an O that was chosen beside its cell's widest void. \"HSE06, relaxed\" is no single point, but has each structure converged again in HSE06. At each charge DFT relaxed starting structures about the site. Where a first round of those gave a form of the wanted sort, with an even number of electrons, a learned potential proposed more. The lowest form of that sort was taken, which needn't be the lowest in the cell. Where hops were searched, it then settled, step by step, into any lower minimum that it reaches with its charge kept, either over less than 0.2 eV or, if that minimum is no hop away, by a way no higher than its lowest hop. The film wasn't annealed about it. Only whole, neutral N₂ was searched. The first starts lay within about 3.5 Å of the chosen O, and were followed wherever they relaxed to. No dispersion correction was added, which would lower a molecule's energy in the film. Its turning and rattling are treated as harmonic vibrations, which is crude in a wide void. A hop moves the defect by over 1.5 Å, or changes which anions are bonded to each other. It keeps its charge all the way, and in r²SCAN has a barrier back of at least 0.15 eV. Ways on which the charge leaves for a band weren't aimed at, and don't count. A hop may only cross the void that it's in, and leaving that can take several times as much, so the lowest doesn't show how mobile it is. It starts beside its cell's widest void, so the barriers to leaving that are probably higher than those between narrower places. A hop's barrier is r²SCAN's highest saddle over the start, with no zero-point energy or correction for images. Where it has several, those within 0.1 eV of that one were tested too, and some lower ones, as where its prefactor is large. Its rate adds the waiting time over any of them that lengthens the wait by a quarter or more in some method. An untested one may still be the slowest. A rate is along that one way, and counts no time in any minimum but the start. A hop's end may fall further. A single hop may be undone, so these aren't the activation energies of diffusion. A hop is a site's lowest of its sort in r²SCAN, even where the defect would sooner ionise. A site has no value where none of that sort was converged, and may have none where its search suggests a lower one, so those that have one needn't be typical. Nor has it one in a method in which the hop is shallow, with a filled level at its start or a counted saddle over the conduction edge or within 0.3 eV of it. Of a site's hops that end with the same sort of bonds among anions, only the lowest counts, and none does where a lower way was left unjoined. At 14 sites of seven such defects in two compositions, r²SCAN's search was repeated with about twice the starts and paths. Two, of F and Cl in an O's place, found lower starts and hadn't ended. Of the others' 14 lowest barriers, eight stayed within 0.05 eV, and six fell, by 3 to 23%, so a lower hop is often missed. Converged again in cells four times as large, in r²SCAN at the lower cutoff, 13 barriers moved by 0.06 eV (root mean square; 4% of their mean), and one of them by about 20%. Another, which moves 26 atoms, didn't converge there. At the same structures, 94 r²SCAN barriers, none of them O₂'s, differed in VASP by 0.05 eV (root mean square; 4% of their mean), and the oxide ion's by 9%. Against the RPA at the same structures, 131 barriers of F, Cl, N₂ and the oxide ion differed by 8% in r²SCAN, 4% in HSE06, 5% in DD-PBE0 and 14% in HISS (root mean squares, over their mean of 1.3 eV). These defects' prefactors weren't tested, and nor was the harmonic approximation. We know of no measured barrier or rate that is surely this defect's, so these values are unchecked."], "members": [{"member": "cell 1, site 126", "r²SCAN": 1.56, "HSE06": 1.65, "DD-PBE0": 1.66, "HISS": 1.77, "HSE06, relaxed": 1.66}, {"member": "cell 2, site 89", "r²SCAN": 1.91, "HSE06": 2.05, "DD-PBE0": 2.03, "HISS": 2.09, "HSE06, relaxed": 2.08}, {"member": "cell 3, site 88", "r²SCAN": 0.56, "HSE06": 0.53, "DD-PBE0": 0.53, "HISS": 0.52, "HSE06, relaxed": 0.52}, {"member": "cell 4, site 107", "r²SCAN": 2.02, "HSE06": 2.02, "DD-PBE0": 2.02, "HISS": 2.06, "HSE06, relaxed": 2.04}, {"member": "cell 5, site 151", "r²SCAN": 1.69, "HSE06": 1.7, "DD-PBE0": 1.69, "HISS": 1.64, "HSE06, relaxed": 1.7}, {"member": "cell 6, site 107", "r²SCAN": 2.64, "HSE06": 2.76, "DD-PBE0": 2.79, "HISS": 2.99, "HSE06, relaxed": 2.72}, {"member": "cell 7, site 144", "r²SCAN": 0.44, "HSE06": 0.43, "DD-PBE0": 0.43, "HISS": 0.44, "HSE06, relaxed": 0.46}, {"member": "cell 8, site 127", "note": "It starts from a lower form than the first search's, into which it settled.", "r²SCAN": 0.88, "HSE06": 0.96, "DD-PBE0": 0.97, "HISS": 1.04}], "agreement": {"margin": 0.05, "all methods": {"on_each_member's_sign": {"agree": 8, "disagree": 0}, "on_each_pair's_order": {"agree": 26, "disagree": 1, "too_close_to_tell": 1}}, "HSE06 against r²SCAN": {"on_each_member's_sign": {"agree": 8, "disagree": 0}, "on_each_pair's_order": {"agree": 26, "disagree": 0, "too_close_to_tell": 2}, "mean_difference": 0.05, "mean_absolute_difference_as_percent_of_the_mean_size": 4.1, "mean_absolute_difference_in_changes_between_members_as_percent_of_their_mean_size": 8.4}, "DD-PBE0 against r²SCAN": {"on_each_member's_sign": {"agree": 8, "disagree": 0}, "on_each_pair's_order": {"agree": 26, "disagree": 0, "too_close_to_tell": 2}, "mean_difference": 0.0525, "mean_absolute_difference_as_percent_of_the_mean_size": 4.3, "mean_absolute_difference_in_changes_between_members_as_percent_of_their_mean_size": 8.9}, "HISS against r²SCAN": {"on_each_member's_sign": {"agree": 8, "disagree": 0}, "on_each_pair's_order": {"agree": 26, "disagree": 1, "too_close_to_tell": 1}, "mean_difference": 0.106, "mean_absolute_difference_as_percent_of_the_mean_size": 8.8, "mean_absolute_difference_in_changes_between_members_as_percent_of_their_mean_size": 18.2}, "HSE06, relaxed against r²SCAN": {"on_each_member's_sign": {"agree": 7, "disagree": 0}, "on_each_pair's_order": {"agree": 19, "disagree": 0, "too_close_to_tell": 2}, "mean_difference": 0.0514, "mean_absolute_difference_as_percent_of_the_mean_size": 4.1, "mean_absolute_difference_in_changes_between_members_as_percent_of_their_mean_size": 8.8}}}, {"quantity": "the formation energy at charge 0, in eV", "methods_and_checks": ["Plane-wave PAW DFT in our DFT code, in periodic amorphous cells of about 72 metal atoms that a learned potential quenched and r²SCAN relaxed. r²SCAN found the structures, and the hybrids are single points there. DD-PBE0 has 1/ε∞ of exact exchange, and HISS is a double range-separated hybrid. Each site is an O that was chosen beside its cell's widest void. \"HSE06, relaxed\" is no single point, but has each structure converged again in HSE06. At each charge DFT relaxed starting structures about the site. Where a first round of those gave a form of the wanted sort, with an even number of electrons, a learned potential proposed more. The lowest form of that sort was taken, which needn't be the lowest in the cell. Where hops were searched, it then settled, step by step, into any lower minimum that it reaches with its charge kept, either over less than 0.2 eV or, if that minimum is no hop away, by a way no higher than its lowest hop. The film wasn't annealed about it. Only whole, neutral N₂ was searched. The first starts lay within about 3.5 Å of the chosen O, and were followed wherever they relaxed to. No dispersion correction was added, which would lower a molecule's energy in the film. Its turning and rattling are treated as harmonic vibrations, which is crude in a wide void. A formation energy counts from the free molecule at rest. A site that has no such form, as one that traps nothing, has no value. At 30 sites of ten such defects in three compositions, r²SCAN's search was repeated with up to twice the starts and other random shakes. Of their 55 forms, 51 kept their energy within 0.05 eV. The other four differed by 0.3 to 0.5 eV (20 to 35% of r²SCAN's mean gap), two each way, so a search can miss a lower form. In cells four times as large, relaxed again in r²SCAN at the lower cutoff and with no new search, 55 formation energies moved by 0.13 eV, and 39 levels by 0.12 (root mean squares; both about 9% of that gap). Those of charged added O, of two holes and of two trapped electrons moved by up to 0.5. At the same structures, 16 r²SCAN levels differed in VASP by 0.04 eV, and 47 formation energies by 0.08 (root mean squares; 3 and 6% of that gap). No energy or level of this defect in an amorphous film was compared with a measurement, so those and their trends with composition are unchecked."], "members": [{"member": "cell 1, site 126", "r²SCAN": 1.1, "HSE06": 1.41, "DD-PBE0": 1.37, "HISS": 1.19, "HSE06, relaxed": 1.41}, {"member": "cell 2, site 89", "r²SCAN": 0.31, "HSE06": 0.63, "DD-PBE0": 0.61, "HISS": 0.51, "HSE06, relaxed": 0.62}, {"member": "cell 3, site 88", "r²SCAN": 1.21, "HSE06": 1.57, "DD-PBE0": 1.53, "HISS": 1.37, "HSE06, relaxed": 1.57}, {"member": "cell 4, site 107", "r²SCAN": 0.89, "HSE06": 1.28, "DD-PBE0": 1.25, "HISS": 1.14, "HSE06, relaxed": 1.28}, {"member": "cell 5, site 151", "r²SCAN": 1.5, "HSE06": 1.95, "DD-PBE0": 1.93, "HISS": 1.9, "HSE06, relaxed": 1.95}, {"member": "cell 6, site 107", "r²SCAN": 1.25, "HSE06": 1.63, "DD-PBE0": 1.6, "HISS": 1.5, "HSE06, relaxed": 1.64}, {"member": "cell 7, site 144", "r²SCAN": 1.69, "HSE06": 2.11, "DD-PBE0": 2.08, "HISS": 2.03, "HSE06, relaxed": 2.08}, {"member": "cell 8, site 127", "note": "A form of it settled lower while its hops were searched.", "r²SCAN": 1.23, "HSE06": 1.63, "DD-PBE0": 1.61, "HISS": 1.58, "HSE06, relaxed": 1.61}], "agreement": {"margin": 0.05, "all methods": {"on_each_member's_sign": {"agree": 8, "disagree": 0}, "on_each_pair's_order": {"agree": 24, "disagree": 0, "too_close_to_tell": 4}}, "HSE06 against r²SCAN": {"on_each_member's_sign": {"agree": 8, "disagree": 0}, "on_each_pair's_order": {"agree": 25, "disagree": 0, "too_close_to_tell": 3}, "mean_difference": 0.379, "mean_absolute_difference_as_percent_of_the_mean_size": 33.0, "mean_absolute_difference_in_changes_between_members_as_percent_of_their_mean_size": 12.2}, "DD-PBE0 against r²SCAN": {"on_each_member's_sign": {"agree": 8, "disagree": 0}, "on_each_pair's_order": {"agree": 25, "disagree": 0, "too_close_to_tell": 3}, "mean_difference": 0.35, "mean_absolute_difference_as_percent_of_the_mean_size": 30.5, "mean_absolute_difference_in_changes_between_members_as_percent_of_their_mean_size": 13.4}, "HISS against r²SCAN": {"on_each_member's_sign": {"agree": 8, "disagree": 0}, "on_each_pair's_order": {"agree": 24, "disagree": 0, "too_close_to_tell": 4}, "mean_difference": 0.255, "mean_absolute_difference_as_percent_of_the_mean_size": 22.2, "mean_absolute_difference_in_changes_between_members_as_percent_of_their_mean_size": 26.9}, "HSE06, relaxed against r²SCAN": {"on_each_member's_sign": {"agree": 8, "disagree": 0}, "on_each_pair's_order": {"agree": 25, "disagree": 0, "too_close_to_tell": 3}, "mean_difference": 0.372, "mean_absolute_difference_as_percent_of_the_mean_size": 32.5, "mean_absolute_difference_in_changes_between_members_as_percent_of_their_mean_size": 11.2}}}]}